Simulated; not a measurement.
{"reaction": "Ru(MeCp)2 + SiH4 → Ru(MeCp)(SiH3) + MeCpH", "what": "Silylation in the gas: the SiH3 of SiH4 takes the place of MeCp on Ru, and that leaves with its H.", "abbreviations": {"MeCpH": "1-methylcyclopentadiene, C6H8", "MeCp": "methylcyclopentadienyl, C6H7"}, "about": "One reaction of two uncharged molecules in the gas. The first is a precursor for atomic layer or chemical vapour deposition, a fragment of one or the product of its earlier exchanges, and the other a co-reactant, etchant, by-product or radical that it may meet. Such reactions run where doses overlap, and are only analogues of those on a surface. The reaction was listed by rule, so the same pair may react faster in another way, and its molecules may never have been made. Each is taken as a monomer, though some, such as BH3 and many of Al's, dimerise. Formulas show which atoms are joined, and no multiple bonds.", "method": {"program": "PySCF 2.15.1, in Gaussian basis sets with density fitting. Elements beyond Kr have scalar-relativistic core potentials, and lighter ones no relativity.", "search": "The learned potential OrbMol-v2 searched each molecule's shapes, conformers and spins. It sought the path from random guesses with the bonds half made, and by drawing the free molecules together, and followed each saddle down on both sides. Isomers of one complex are taken to interconvert freely.", "structures": "The lowest few forms of each molecule and the lowest path's saddles were relaxed in ωB97X-D3(BJ), in def2-TZVP with def2-SVP on C and H. So were that path's intermediates, and the reactants' complex and the deepest one where the potential binds them by over 34 kJ/mol, in one whole spin. That functional also gave the harmonic vibrations (by finite differences), the dipoles, the Mayer bond orders and the Hirshfeld charges, whose free atoms are spherical, spin-restricted Hartree–Fock ones.", "energies": "Single points on those structures in def2-TZVPD, with no counterpoise correction. ωB97M-V is the main method, and each molecule has the spin that is lowest in it. Open shells are unrestricted, and so is a singlet saddle, pair's complex or molecule with a partly filled d shell, where ωB97X-D3(BJ) finds that lower. Those states were tested for stability only in that functional, from which the others start. The d⁰ molecules of Cr, Ru and Os were tested too, unless a doubt says otherwise, but are taken as open shells only where all four functionals prefer that by 8 kJ/mol or more, since exact exchange favours it. Other singlet molecules are restricted and untested. r²SCAN has no exact exchange, and usually puts barriers too low. Spin–orbit coupling is left out, but for the levels of free O, OH and halogen atoms, which are from separate first-order PBE0 runs in our DFT code.", "thermal_terms": "Ideal gases at 1 bar, of rigid rotors with unscaled harmonic vibrations, each in one conformer. The entropy of modes under about 100 cm⁻¹ is damped by Grimme's formula. All the methods share these terms.", "rates": "Transition-state theory from the free reactants over each saddle, with Eckart's tunnelling. That is in series with their meeting, as hard spheres 5 Å across, and with the products' parting, by detailed balance with such a meeting (or for a single product, with its falling apart at kT/h). They're forward rates, in the limit of high pressure, with any complex in a steady state. An error of 10 kJ/mol changes one eightfold at 300 °C. The shared entropies' error can be tenfold too, and isn't in the spread."}, "known_errors": ["Against measurements on small molecules, ωB97M-V missed three of our five marks. Its reaction enthalpies are off by 7 kJ/mol on average (8%) in 27 cases with no transition metal, which passed, and by 20 (24%) in 14 with one, which missed. Its 16 rates of abstraction are off threefold on average, which passed. Its 12 other rates are off twentyfold, and their changes between like cases by 106%, which missed. The worst are its only two of transition metals: Ti(NMe2)4 with NH3 is ten million times too slow, for no known reason, and Fe(CO)4 with H2, which changes spin, 20,000 times too fast. Its 20 activation energies are off by 7 kJ/mol (42%), which missed. In that order CCSD(T), which lacks that Ti case, is off by 6%, 16%, elevenfold, eightfold and 21%. Four more cases have no calculated rate. Nearly all the rates are of silanes and germanes, and none is of Mo, W, Ru, Rh or Ir, nor of an exchange between centres, a silylation, an addition to an oxo or a transfer of O.", "In 47 random cases with a rate, most of them small, a separate search from other random starts gave one over ten times higher in 1 (2%), by 300,000 times, and over ten times lower in 2.", "DFT refines only the potential's lowest saddle for a stage, unless that fails. "], "molecules": {"Ru(MeCp)2": {"spin": "singlet", "reacting_bonds": ["Ru–C 2.16 Å, order 0.49; summed over that group's 5 donor atoms, 2.42"], "charges_e": ["Ru +0.30"], "dipole_D": 0.61, "symmetry_number": 2}, "SiH4": {"spin": "singlet", "reacting_bonds": ["H–Si 1.48 Å, order 0.96"], "dipole_D": 0.0, "symmetry_number": 12}, "Ru(MeCp)(SiH3)": {"spin": "singlet", "reacting_bonds": ["Ru–Si 2.23 Å, order 1.12"], "charges_e": ["Ru +0.19"], "dipole_D": 1.65, "symmetry_number": 1}, "MeCpH": {"spin": "singlet", "reacting_bonds": ["H–C 1.11 Å, order 0.92"], "dipole_D": 0.74, "symmetry_number": 1}}, "reaction_enthalpy_at_298_K_kJ_mol": {"ωB97M-V": 298.0, "PW6B95-D3(BJ)": 297.9, "PBE0-D3(BJ)": 287.5, "r²SCAN-D4": 283.0, "range": "15.0 kJ/mol, 5% of their mean size", "signs": "agree"}, "of_which_zero_point_kJ_mol": -1.5, "reaction_entropy_at_298_K_J_mol_K": 70.9, "ωB97M-V_reaction_free_energy_at_1_bar_kJ_mol": {"100 °C": 271.5, "200 °C": 264.3, "300 °C": 257.0, "400 °C": 249.7}, "paths": [{"whole_spin": "singlet", "tries": 80, "path": "The lowest found. A lower one may exist.", "stages": [{"saddle_between": "the reactants' complex and an intermediate that of the reacting bonds has only the old Ru–C and the new Ru–Si, by descents on the potential, whose saddle is like this one", "imaginary_mode_cm-1": "212i", "enthalpy_over_the_free_reactants_at_298_K_kJ_mol": {"ωB97M-V": 148.8, "PW6B95-D3(BJ)": 141.4, "PBE0-D3(BJ)": 139.9, "r²SCAN-D4": 136.9, "range": "11.9 kJ/mol, 8% of their mean size", "signs": "agree"}, "of_which_zero_point_kJ_mol": 4.8, "entropy_at_298_K_J_mol_K": -140.5, "parting": ["Ru–C 2.11 Å, order 0.59; summed over that group's 5 donor atoms, 2.67", "H–Si 1.52 Å, order 0.75"], "forming": ["Ru–Si 2.87 Å, order 0.25", "H–C 2.87 Å, order 0.00"], "other_bonds_between_the_two": ["Ru–H 1.97 Å, order 0.19"], "charge_on_the_first_reactants_atoms_e": 0.09, "structure_Å": "Ru 0.00 0.00 0.00; C -3.02 2.13 -1.12; H -3.41 2.23 -2.15; H -3.48 1.22 -0.69; H -3.38 2.99 -0.53; C -1.53 2.03 -1.11; C -0.69 2.18 0.06; H -1.01 2.62 1.01; C 0.67 2.01 -0.35; H 1.56 2.27 0.23; C 0.64 1.45 -1.66; H 1.51 1.24 -2.27; C -0.72 1.59 -2.15; H -1.06 1.31 -3.15; C -1.77 -2.06 1.93; H -1.64 -2.87 2.67; H -2.38 -2.45 1.11; H -2.32 -1.24 2.42; C -0.44 -1.58 1.44; C 0.31 -2.13 0.34; H -0.01 -2.95 -0.30; C 1.56 -1.45 0.25; H 2.35 -1.64 -0.48; C 1.60 -0.46 1.29; H 2.43 0.21 1.51; C 0.36 -0.55 2.02; H 0.08 0.05 2.88; Si -1.80 -1.27 -1.84; H -0.59 -1.47 -2.67; H -1.84 -0.45 -0.55; H -2.29 -2.62 -1.44; H -2.83 -0.62 -2.69"}, {"saddle_between": "an intermediate that of the reacting bonds has only the old Ru–C and the new Ru–Si and the products' complex, by descents on the potential, whose saddle is like this one", "imaginary_mode_cm-1": "770i", "enthalpy_over_the_free_reactants_at_298_K_kJ_mol": {"ωB97M-V": 153.4, "PW6B95-D3(BJ)": 156.8, "PBE0-D3(BJ)": 137.7, "r²SCAN-D4": 133.9, "range": "22.9 kJ/mol, 16% of their mean size", "signs": "agree"}, "of_which_zero_point_kJ_mol": 1.7, "entropy_at_298_K_J_mol_K": -139.9, "parting": ["Ru–C 2.05 Å, order 0.59; summed over that group's 5 donor atoms, 1.68", "H–Si 2.37 Å, order 0.13"], "forming": ["Ru–Si 2.36 Å, order 0.84", "H–C 1.58 Å, order 0.37"], "other_bonds_between_the_two": ["Ru–H 1.65 Å, order 0.50"], "charge_on_the_first_reactants_atoms_e": 0.21, "structure_Å": "Ru 0.00 0.00 0.00; C 0.92 -3.14 -2.83; H 1.44 -3.54 -1.94; H 0.16 -3.88 -3.14; H 1.67 -3.06 -3.63; C 0.31 -1.81 -2.53; C -0.73 -1.60 -1.47; H -1.37 -2.42 -1.12; C -1.22 -0.25 -1.62; H -2.24 0.11 -1.46; C -0.10 0.45 -2.19; H -0.14 1.49 -2.52; C 0.70 -0.58 -2.92; H 1.52 -0.36 -3.61; C -3.07 0.98 1.07; H -3.27 1.63 0.20; H -3.51 -0.01 0.86; H -3.60 1.40 1.94; C -1.60 0.88 1.35; C -0.61 1.86 1.04; H -0.80 2.80 0.52; C 0.65 1.41 1.52; H 1.59 1.96 1.47; C 0.45 0.12 2.12; H 1.22 -0.48 2.61; C -0.93 -0.20 2.00; H -1.41 -1.11 2.36; Si 2.30 -0.19 -0.47; H 2.79 -1.46 -1.09; H 0.37 -1.57 -0.34; H 2.86 0.89 -1.34; H 3.10 -0.09 0.79"}], "lowest_complexes_found": [{"what": "the products' complex", "enthalpy_over_the_free_reactants_at_298_K_kJ_mol": {"ωB97M-V": 45.7, "PW6B95-D3(BJ)": 45.9, "PBE0-D3(BJ)": 30.8, "r²SCAN-D4": 33.7, "range": "15.1 kJ/mol, 39% of their mean size", "signs": "agree"}, "entropy_at_298_K_J_mol_K": -150.3, "parting": ["Ru–C 2.12 Å, order 0.55; summed over that group's 5 donor atoms, 2.32", "H–Si 2.46 Å, order 0.00"], "forming": ["Ru–Si 2.38 Å, order 0.79", "H–C 1.10 Å, order 0.94"], "other_bonds_between_the_two": ["C–Si 2.92 Å, order 0.13"], "charge_on_the_first_reactants_atoms_e": 0.16}, {"what": "an intermediate that of the reacting bonds has only the old Ru–C and the new Ru–Si", "enthalpy_over_the_free_reactants_at_298_K_kJ_mol": {"ωB97M-V": 110.9, "PW6B95-D3(BJ)": 114.3, "PBE0-D3(BJ)": 99.0, "r²SCAN-D4": 83.3, "range": "31.0 kJ/mol, 30% of their mean size", "signs": "agree"}, "entropy_at_298_K_J_mol_K": -130.8, "parting": ["Ru–C 2.16 Å, order 0.46; summed over that group's 5 donor atoms, 2.06", "H–Si 2.17 Å, order 0.16"], "forming": ["Ru–Si 2.33 Å, order 0.89", "H–C 2.71 Å, order 0.03"], "other_bonds_between_the_two": ["Ru–H 1.58 Å, order 0.75"], "charge_on_the_first_reactants_atoms_e": 0.23}]}], "rates": {"°C": [100, 200, 300, 400], "log10_rate_constant_cm3_per_molecule_and_s": {"ωB97M-V": [-47.5, -38.7, -32.9, -28.8], "PW6B95-D3(BJ)": [-47.5, -38.7, -32.9, -28.8], "PBE0-D3(BJ)": [-46.1, -37.5, -31.9, -28.0], "r²SCAN-D4": [-45.4, -37.0, -31.5, -27.6], "range": [2.1, 1.7, 1.4, 1.2]}, "ωB97M-V_log10_chance_per_collision": [-38.2, -29.3, -23.6, -19.5], "ωB97M-V_limited_at_300_°C_by": "the products' parting, so this is only a ceiling, and the need to line up can make the real rate far lower", "ωB97M-V_tunnelling_factor_at_the_highest_saddle": [1.0, 1.0, 1.0, 1.0]}, "notes_on_the_results": {"doubts": ["In the product an atom bridges the metal and a Si (Si–H 1.82 Å, order 0.47), which its formula doesn't show."]}, "run_times": ["search over shapes, conformers and spins, with the learned potential OrbMol-v2 (27 atoms): 186 s on 16 vCPUs (AMD EPYC).", "ωB97X-D3(BJ) relaxations and vibrations, and single points in four functionals, in PySCF (27 atoms): 5,240 s on 8 vCPUs (Intel Xeon).", "search over shapes, conformers and spins, with the learned potential OrbMol-v2, 3 runs (5 to 18 atoms): 13 to 72 s each on 4 vCPUs (AMD EPYC, Intel Xeon).", "ωB97X-D3(BJ) relaxations and vibrations, and single points in four functionals, in PySCF, 2 runs (5 to 14 atoms): 24 to 354 s each on 4 vCPUs (AMD EPYC).", "ωB97X-D3(BJ) relaxations and vibrations, and single points in four functionals, in PySCF (18 atoms): 1,857 s on 16 vCPUs (AMD EPYC).", "search for a reaction's path, with the learned potential OrbMol-v2 (32 atoms): 1,974 s on 16 vCPUs (AMD EPYC).", "ωB97X-D3(BJ) saddle search and vibrations, and single points in four functionals, in PySCF, 2 runs (32 atoms): 3,171 to 4,300 s each on 16 vCPUs (AMD EPYC).", "ωB97X-D3(BJ) relaxation of a complex, its vibrations, and single points in four functionals, in PySCF, 2 runs (32 atoms): 3,910 to 4,510 s each on 16 vCPUs (AMD EPYC)."]}